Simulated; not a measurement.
{"property": "nucleation of a metal on a surface: a small cluster", "metal": "Mo", "atoms": 3, "substrate": "Si(111), with one H on each top Si atom", "series": ["Mo clusters on Si(111), with one H on each top Si atom, by the number of atoms", "Clusters of 3 atoms on Si(111), with one H on each top Si atom, by the metal", "Clusters of 3 Mo atoms, by the substrate"], "slab": "The slab was cut from the bulk crystal, with 3 bilayers and an H-capped back. The lowest bilayer and its H are held. Its cell has 72 atoms.", "method": "Plane-wave PAW DFT, with a dipole correction, a 2×2 k-mesh and 0.03 eV of Gaussian smearing, from which the energies are extrapolated to none. r²SCAN+rVV10 (cutoff 510 eV) chose the structures. PBEsol (510 eV) and rev-vdW-DF2 (510 eV) relaxed those again wherever they give a value, with no wider search. All are on r²SCAN+rVV10's lattice. In the DFT code each final energy had a search for lower electronic states with collinear spins, which doesn't try every magnetic order. There is no spin–orbit, zero-point or thermal term, and no vibrations were calculated. The free atom is in each method's lowest state, which needn't be the real atom's.", "search": "The learned potentials PET-MAD-S v1.6.0 and PET-OMat-S v1.0.0 (with D3) and a third one relaxed 594 random, grown and altered starts, some of them as deep as the lone adatom, and any that split or came within 4.3 Å of its periodic image was dropped. r²SCAN+rVV10 at 450 eV on a 1×1 k-mesh shifted off Γ began to relax 12 of their low structures, and went on with 3, of which 1 had the full settings. A potential also chose some of the relaxations' steps, but every structure here ends on DFT's own forces (at most 0.06 eV/Å, or 0.08 in the other relaxed methods). The lone adatom was relaxed from a structure that another search had found.", "definitions": "On the learned potentials most of this metal's clusters break bonds of this surface, so flat and heaped ones aren't compared. The energies are of the lowest structure that was met by relaxing clusters onto the surface, and include any reaction, so the binding against free atoms is only a lower bound. A positive binding is a gain.", "known_errors": "This method missed our own marks against measurements. In r²SCAN+rVV10, dimers' binding on metals had a median error of 47% (0.09 eV; always guessing the measured median gives 34%), too strong in 6 of 14, with the right sign in 10 of 11 changes over 0.1 eV. Lone atoms' binding, nearly all on metals, had a median error of 26% (0.53 eV; always guessing the measured median gives 15%), too strong in 21 of 26, with the right sign in 48 of 62 changes over 0.1 eV. Whether the flat cluster of six is the lower gave the observed wetting in 50 of 59 pairs, and wrongly said 'wets' in 9 and 'does not wet' in 0, while guessing that metals alone are wetted gets 50. No nitride, silica or passivated face was among these. A search of twice the effort from another seed, on 5 random pairs of this sort, ended over 0.1 eV lower for 3 of 10 structures and as much higher for 1 (by at most 0.6 eV, or 4% of that one's binding against free atoms).", "doubts": ["Some of these results are doubtful; see the notes after them."], "energies_eV": {"binding per atom, against lone adatoms": {"r²SCAN+rVV10": 0.91, "PBEsol": 0.34, "rev-vdW-DF2": 0.91}, "energy per atom over the bulk metal": {"r²SCAN+rVV10": 2.44, "PBEsol": 2.28, "rev-vdW-DF2": 2.34}, "binding per atom, against free atoms": {"r²SCAN+rVV10": 3.55, "PBEsol": 4.84, "rev-vdW-DF2": 4.42}}, "agreement_on_the_sign": {"binding per atom, against lone adatoms": "all 3 methods agree"}, "structures_in_r²SCAN+rVV10": {"surface_cell_ang": [[11.53, 0.0], [-5.77, 9.99]], "lowest": {"shape": "planar", "distances_between_neighbours_ang": [2.27, 2.29, 2.41], "each_atom's_nearest_in_the_slab_ang": ["H 1.88, H 1.92, Si 2.50", "H 1.86, H 1.98, Si 2.63, Si 2.90", "H 1.87, H 1.89, Si 2.56, Si 2.62, Si 2.73"], "heights_over_the_clean_slab's_highest_atom_but_H_ang": [2.54, 2.07, 1.66], "slab_bonds_parted": {"H–Si": 3}, "largest_move_of_a_slab_atom_but_H_ang": 0.18, "bader_charge_e": 2.0, "atoms'_Hirshfeld_moments_muB": [0.0, 0.8, -0.6], "moment_of_the_cell_muB": 0.0, "highest_filled_and_lowest_empty_level_on_the_mesh_from_the_vacuum_eV": [-4.35, -3.54], "binding_within_the_cluster_lifted_off_and_frozen_eV": 3.86, "binding_of_that_frozen_cluster_to_the_slab_eV": 6.79, "distance_to_its_periodic_image_ang": 9.4, "atoms_from_its_middle_ang": ["Mo -1.21 -0.09 0.45", "Mo 0.76 -1.13 -0.02", "Mo 0.45 1.23 -0.43"], "nearest_slab_atoms_ang": ["H -0.70 -1.90 0.84", "H 1.55 0.45 0.87", "H -1.12 1.79 0.45", "H 0.61 3.43 -0.64", "Si -1.56 0.24 -2.00", "Si 0.42 1.39 -2.99", "Si 2.29 0.29 -2.03", "Si 0.44 -2.90 -1.94", "Si 0.47 3.62 -2.17", "Si 2.31 -1.90 -2.91"]}}, "lone_adatom": {"binding_against_the_free_atom_eV": {"r²SCAN+rVV10": 2.64, "PBEsol": 4.51, "rev-vdW-DF2": 3.51}, "in_r²SCAN+rVV10": {"each_atom's_nearest_in_the_slab_ang": ["H 1.72, Si 2.43, Si 2.43, Si 2.56, Si 2.63, Si 2.67, Si 2.68, Si 2.68"], "heights_over_the_clean_slab's_highest_atom_but_H_ang": [-2.23], "slab_bonds_parted": {"H–Si": 1}, "largest_move_of_a_slab_atom_but_H_ang": 0.33, "atoms'_Hirshfeld_moments_muB": [0.0], "moment_of_the_cell_muB": 0.0, "highest_filled_and_lowest_empty_level_on_the_mesh_from_the_vacuum_eV": [-4.6, -4.21]}}, "free_atom's_unpaired_electrons": {"r²SCAN+rVV10": 6.0, "PBEsol": 6.0, "rev-vdW-DF2": 6.0, "HSE06+D3(BJ)": 6.0}, "bulk_metal_cohesive_energy_eV": {"r²SCAN+rVV10": 5.99, "PBEsol": 7.12, "rev-vdW-DF2": 6.76}, "clean_slab_in_r²SCAN+rVV10": {"band_edges_from_the_vacuum_on_a_3x3_mesh_through_Gamma_eV": [-4.92, -3.63]}, "other_runs": "Those of the lone adatom, the clean slab and the other references are in this pair's record of two atoms, and each smaller cluster's in its own.", "notes_on_the_results": {"doubts": ["The lone adatom lies 2.2 Å below the slab's highest atom but H, and so in the surface or a hollow of it.", "An atom of the lowest cluster of 2 lies 2.3 Å below the slab's highest atom but H, and so in the surface or a hollow of it.", "In r²SCAN+rVV10 the lone adatom has sunk into the surface, while 3 of the 3 atoms of the cluster that the energies use lie over 1.5 Å higher. So its bindings against lone adatoms include the cost of bringing those up, and don't say how atoms bind when they meet on top of the surface.", "The lowest cluster of 2 lies at another depth than this size's, by over 1.5 Å. So a binding that counts from such a one includes a change of place, and can be large and of either sign.", "On the learned potentials, bonds of the slab parted under 100% of the clusters of four that were let down on it. Such structures are many, so a lower one may well have been missed, for the lone adatom too."]}, "run_times": ["relaxations with a learned potential, and not DFT, 2 runs (75 atoms): 10 to 15 s each on one shared H100.", "search for a cluster's structures on the learned potential PET-MAD-S v1.6.0 (75 atoms): 1,278 s on 8 vCPUs (AMD EPYC).", "search for a cluster's structures on the learned potential PET-OMat-S v1.0.0 (75 atoms): 907 s on 8 vCPUs (AMD EPYC).", "r²SCAN+rVV10 points of a first look at a cluster, in the DFT code, 6 runs (75 atoms): 137 to 350 s each on 8 vCPUs (AMD EPYC).", "r²SCAN+rVV10 points of a first look at a cluster (first steps chosen on PET-MAD-S v1.6.0, corrected to them), in the DFT code (75 atoms): 161 s on 8 vCPUs (AMD EPYC).", "r²SCAN+rVV10 points of a first look at a cluster (first steps chosen on PET-OMat-S v1.0.0, corrected to them), in the DFT code (75 atoms): 183 s on 8 vCPUs (AMD EPYC).", "r²SCAN+rVV10 points that relax a cluster, in the DFT code, 3 runs (75 atoms): 45 to 297 s each on 8 vCPUs (AMD EPYC).", "r²SCAN+rVV10 points that relax a cluster, with the search for lower states, in the DFT code (75 atoms): 283 s on 16 vCPUs (AMD EPYC).", "search for a cluster's structures at the lone adatom's depth, on the learned potential PET-MAD-S v1.6.0 (75 atoms): 143 s on 16 vCPUs (AMD EPYC).", "search for a cluster's structures at the lone adatom's depth, on the learned potential PET-OMat-S v1.0.0 (75 atoms): 58 s on 16 vCPUs (Intel Xeon).", "r²SCAN+rVV10 points of a first look at a cluster (first steps chosen on PET-MAD-S v1.6.0, corrected to them), in the DFT code, 2 runs (75 atoms): 34 to 37 s each on one H100.", "r²SCAN+rVV10 points of a first look at a cluster (first steps chosen on PET-OMat-S v1.0.0, corrected to them), in the DFT code, 2 runs (75 atoms): 22 to 27 s each on one H100.", "PBEsol points that relax a cluster, with the search for lower states, in the DFT code (75 atoms): 191 s on 16 vCPUs (AMD EPYC).", "rev-vdW-DF2 points that relax a cluster, with the search for lower states, in the DFT code (75 atoms): 202 s on 16 vCPUs (AMD EPYC).", "r²SCAN+rVV10 single points of a cluster lifted off its slab, with the search for lower states, in the DFT code (3 atoms): 234 s on 8 vCPUs (Intel Xeon)."]}